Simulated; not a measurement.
{"series": "Adsorption of NHx on bare α-MoO₃(010)", "what_changes": "the number of H", "about": "These values are gathered from the members' own records, and the series may have further members that aren't given here. A pair of members is compared in the methods that have both. The methods disagree on it if two put it in opposite orders, each by more than any stated margin, and it's otherwise too close to tell if one is within that margin. Signs are counted likewise. A percentage is null where the mean size is within the margin. Agreement between methods doesn't show that they're right.", "quantities": [{"quantity": "adsorption energy, in eV", "methods_and_checks": ["Plane-wave PAW DFT, with one adsorbate in a periodic slab's cell. A learned potential proposed the poses, r²SCAN+rVV10 relaxed the best, and the other functionals took its lowest structure, which they relaxed again on metals and left as it was elsewhere, so another form may be lower in them. Each value is for the lowest structure found in which the adsorbate stays whole, counted from the clean slab and the free adsorbate, and is negative for binding. A member that reacted in every start, or in effect in its lowest structure, is missing. Reactions weren't searched for and no barrier was calculated, so a member with no remark on a lower product may be only metastable too. Members can also differ in their cell, as each one's coverage shows, and unlike surfaces in their slab's thickness and in how fully they're ended."], "members": [{"member": "N", "note": "0.8 per nm²; N bonded to the surface's Mo at 1.98 Å, with 1 Mo–O bond of the slab opened; the search also met a lower product of a reaction, at -2.78 eV in r²SCAN+rVV10; its class is unchecked against measurements", "r²SCAN+rVV10": -2.14, "rev-vdW-DF2": -2.51, "RPBE-D3": -2.24, "HSE06-D3": -2.16, "ωB97M-V": -1.94}, {"member": "NH2", "note": "0.8 per nm²; N bonded to the surface's Mo at 2.08 Å; its class is unchecked against measurements", "r²SCAN+rVV10": -1.06, "rev-vdW-DF2": -1.26, "RPBE-D3": -0.76, "HSE06-D3": -1.05, "ωB97M-V": -0.7}, {"member": "NH3", "note": "0.8 per nm²; no bond to the surface", "r²SCAN+rVV10": -0.38, "rev-vdW-DF2": -0.28, "RPBE-D3": -0.28, "HSE06-D3": -0.31, "ωB97M-V": -0.37}], "agreement": {"margin": 0.05, "all methods": {"on_each_member's_sign": {"agree": 3, "disagree": 0}, "on_each_pair's_order": {"agree": 3, "disagree": 0}}, "rev-vdW-DF2 against r²SCAN+rVV10": {"on_each_member's_sign": {"agree": 3, "disagree": 0}, "on_each_pair's_order": {"agree": 3, "disagree": 0}, "mean_difference": -0.157, "mean_absolute_difference_as_percent_of_the_mean_size": 18.7, "mean_absolute_difference_in_changes_between_members_as_percent_of_their_mean_size": 26.7}, "RPBE-D3 against r²SCAN+rVV10": {"on_each_member's_sign": {"agree": 3, "disagree": 0}, "on_each_pair's_order": {"agree": 3, "disagree": 0}, "mean_difference": 0.1, "mean_absolute_difference_as_percent_of_the_mean_size": 14.0, "mean_absolute_difference_in_changes_between_members_as_percent_of_their_mean_size": 22.7}, "HSE06-D3 against r²SCAN+rVV10": {"on_each_member's_sign": {"agree": 3, "disagree": 0}, "on_each_pair's_order": {"agree": 3, "disagree": 0}, "mean_difference": 0.02, "mean_absolute_difference_as_percent_of_the_mean_size": 2.8, "mean_absolute_difference_in_changes_between_members_as_percent_of_their_mean_size": 5.1}, "ωB97M-V against r²SCAN+rVV10": {"on_each_member's_sign": {"agree": 3, "disagree": 0}, "on_each_pair's_order": {"agree": 3, "disagree": 0}, "mean_difference": 0.19, "mean_absolute_difference_as_percent_of_the_mean_size": 15.9, "mean_absolute_difference_in_changes_between_members_as_percent_of_their_mean_size": 19.9}}}]}